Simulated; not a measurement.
{"material": "Fm-3m Pd(100) on Fm-3m NiO(100)", "family": "metals on semiconductors and insulators", "design": {"substrate": "NiO", "film": "Pd", "fit": 1}, "method": "One abrupt interface between two stoichiometric slabs in vacuum, at 0 K, with the film strained to the substrate. Indices are on the axes of each space group's standard setting. Each crystal was relaxed beforehand in r²SCAN+rVV10 in VASP. The learned potential PET-MAD ranked its faces and endings, and with D3 chose the arrangement, and but for magnetic metals and some other magnets set the film's thinning and inner displacements and each slab's far face, which DFT holds as they are. r²SCAN+rVV10 in our DFT code (PAW, 480 eV, dipole correction) relaxed up to 6 Å on each side of the interface, and the same atoms of each slab alone, for up to three pairs of endings. The values are those of the pair with the highest work of separation less the cost of its two cuts, which is the potential's less what the bare slabs gain in DFT. Band edges are those of the unstrained bulk crystals in HSE06, plus any spin–orbit shift from r²SCAN in VASP, lined up by the atoms' potentials in each slab's middle, and followed to the interface along any field there.", "check_against_measurements": {"summary": "The barriers were compared with published measurements on 249 pairs, whatever face was measured and with a pair's two barriers related by its measured gap, and were 0.45 eV off for electrons and 0.53 for holes (root mean square), with the largest misses on wide gaps. Their differences between two substrates under one metal beat predicting none, though for electrons only narrowly without the gaps of over 5 eV, but those between two metals on one substrate didn't: they were 0.44 eV off against 0.38, though 70% of those measured at 0.2 eV or more had the right sign. The works were compared with those of 62 pairs, mostly from liquid drops on ceramics or glass and then raised by 28% (the median by which the solid metals' calculated surface energies exceed their liquids' measured surface tensions), and were 0.76 J/m² too high on average, most of all on nitrides, SiC and diamond, and their differences were worse than predicting none (1.04 against 0.54 J/m²). The dipole is unchecked. Where two metals' barriers were calculated to differ by 0.65 eV or more, the measured difference was typically a third of that, so a ranking of metals is the calculation's, and may not hold in real contacts. The 25 electron barriers that were calculated at 0.6 eV or less, with 1.5 eV or more for holes, were 0.5 eV too low on average. About a fifth of the library was added after this comparison: most of its magnets, ordered alloys and semimetals, every crystal of over 24 atoms, and those with Pr, Nd or a noble gas. Eleven electron barriers with those metals, seven of them Cr's, were then 0.77 eV off, or 0.43 without Cr on BN, which was 2.2 eV too low. Three more were stopped unfinished.", "properties": {"electron barrier": {"bar": "missed, with an error in a change of substrate of 0.63 eV, against a bar of 0.40 and 1.31 for predicting no change", "least_change_taken_as_resolved": "0.65 eV"}, "hole barrier": {"bar": "missed, with an error in a change of substrate of 0.80 eV, against a bar of 0.40 and 1.71 for predicting no change", "least_change_taken_as_resolved": "0.8 eV"}}, "failed": {"a barrier's change between two metals on one substrate": "an error of 0.44 eV, against a bar of 0.40 and 0.38 for predicting no change", "work of separation": "an error in a change of 1.04 J/m², against a bar of 0.45 and 0.54 for predicting no change"}}, "known_limit": "Against measurements of liquid metals on crystals with a gap, this method's works of separation did worse than predicting no change. They are those of ideal, clean faces, and can be many times the measured ones, above all on diamond, SiC and nitrides. Our DFT code often warns that a k-mesh, which is shifted off Γ, lacks the crystal's symmetry. For 107 bulk crystals with that warning, the HSE06 gaps were within 0.1 eV of VASP's. Its effect on the slabs is untested.", "warnings": ["HSE06 can miss a magnet's gap by over 1 eV. It makes those of iron(III)'s and chromium(III)'s oxides too wide, and those of manganese(II)'s compounds too narrow.", "Nothing tests how far the two crystals would react in time, or whether this interface could be grown. Other faces, endings or oxygen contents can give very different values."], "substrate": {"formula": "NiO", "space_group": "Fm-3m", "lattice_lengths_A": [4.149, 4.149, 4.149], "face": "(100)", "cells_in_the_ending": 1, "outer_planes_before_relaxing": "Ni₂O₂, Ni₂O₂ at 2.1 Å", "on_the_relaxed_bare_face": "each element's outermost atom lies at a depth of 0.0 Å for O and 0.0 Å for Ni", "space_group_note": "The group is that without the spins. The cell was relaxed in a magnetic order of lower symmetry.", "hse06_gap_eV": 4.63, "r2scan_rvv10_gap_without_spin_orbit_coupling_eV": 2.4, "spin_orbit_coupling_included": false, "bare_ionisation_energy_eV": 6.06, "bare_electron_affinity_eV": 1.44}, "film": {"formula": "Pd", "space_group": "Fm-3m", "lattice_lengths_A": [3.897, 3.897, 3.897], "face": "(100)", "cells_in_the_ending": 1, "outer_planes_before_relaxing": "Pd, Pd at 1.9 Å", "note": "The lattice lengths are the unstrained crystal's, and the bare levels the strained film's.", "bare_work_function_eV": 5.25}, "fit": "5 cells of Pd(100) on 2 of NiO(100), with [031] along [01-1], in 34.4 Å² and 102 atoms; the film is strained by −4.7% and −4.9% in the plane and +6.7% along its normal", "values": {"electron_barrier_eV": 2.9, "hole_barrier_eV": 1.73, "work_of_separation_J_per_m2": 1.82, "shortest_distance_across_A": 2.23, "interface_dipole_eV": 0.91}, "standard_errors": {}, "definitions": {"electron_barrier_eV": "The substrate's conduction edge less the Fermi level.", "hole_barrier_eV": "The Fermi level less the substrate's valence edge.", "work_of_separation_J_per_m2": "The energy to part the interface into two relaxed slabs, with the film still strained.", "shortest_distance_across_A": "The shortest distance between an atom of the substrate and one of the film.", "interface_dipole_eV": "How far joining raises the film's levels against the substrate's, from where a common vacuum level puts them."}, "search": ["the learned potential PET-MAD, with D3's dispersion, relaxed 32 placings, and has a work of separation of 1.39 J/m² for this one", "NiO ends, before relaxing and in one cell of its face, in Ni₂O₂, Ni₂O₂ at 2.1 Å", "the potential has no spin, and was given Mg in place of Ni"], "other_endings": [], "bonding": "shortest distance across 2.23 Å (Pd–O, the film's atom first); contacts within 1.17 times their covalent radii and 0.7 Å of both atoms' shortest: Pd–O 2.9 per nm² at 2.23 Å, Pd–Ni 11.6 per nm² at 2.60–2.62 Å", "magnetism": ["bulk NiO is antiferromagnetic, with 1.6 µB on Ni, which came lowest from 3 collinear starts in VASP's r²SCAN before it was relaxed, by 170 meV for each magnetic atom; longer and non-collinear orders weren't tried, and the real crystal's may differ", "in our DFT code's spheres, which differ from VASP's, its magnetic atoms nearest the interface have 1.5 µB on Ni, against 1.6 µB on Ni at the bare face; inside the slab they have 1.6 µB on Ni", "NiO's cells are counted as magnetic ones, and its slab's moments needn't cancel", "with spins started as in the bulk, the joined cell has 7.3 µB, and its parts 0.0"], "moments_of_the_structures_atoms_bohr_magnetons": [1.56, 0.06, -1.56, -0.06, 1.58, -0.03, -1.58, 0.03, 1.56, -0.0, -1.56, 0.0, 1.57, -0.0, -1.57, 0.0, 1.57, 0.0, -1.57, 0.0, 1.57, 0.0, -1.57, -0.0, 1.56, -0.01, -1.56, -0.01, 1.55, 0.02, -1.54, -0.02, 1.5, 0.02, -1.49, 0.04, 1.56, 0.06, -1.56, -0.06, 1.58, -0.03, -1.58, 0.03, 1.56, -0.0, -1.56, 0.0, 1.57, -0.0, -1.57, 0.0, 1.57, -0.0, -1.57, 0.0, 1.57, 0.0, -1.57, -0.0, 1.56, -0.01, -1.56, 0.0, 1.54, 0.02, -1.54, -0.02, 1.5, -0.03, -1.49, 0.04, 0.25, 0.29, 0.29, 0.28, 0.21, 0.11, 0.24, 0.29, 0.3, 0.27, 0.21, 0.1, 0.24, 0.29, 0.3, 0.26, 0.23, 0.2, 0.25, 0.27, 0.3, 0.26, 0.22, 0.23, 0.25, 0.29, 0.29, 0.27, 0.23, 0.19], "structure": {"cell_A": [[0.0, 5.862, 0.0], [-5.873, 0.0, 0.0], [0.0, 0.0, 43.2]], "symbols": "Ni O Ni O Ni O Ni O Ni O Ni O Ni O Ni O Ni O Ni O Ni O Ni O Ni O Ni O Ni O Ni O Ni O Ni O Ni O Ni O Ni O Ni O Ni O Ni O Ni O Ni O Ni O Ni O Ni O Ni O Ni O Ni O Ni O Ni O Ni O Ni O Pd Pd Pd Pd Pd Pd Pd Pd Pd Pd Pd Pd Pd Pd Pd Pd Pd Pd Pd Pd Pd Pd Pd Pd Pd Pd Pd Pd Pd Pd", "substrate_atoms": 72, "positions_from_the_learned_potential_A": [[-2.94, 5.84, 6.74], [-1.47, 1.44, 6.72], [-2.94, 2.91, 6.74], [-1.47, 4.37, 6.72], [-1.47, 1.44, 8.83], [-2.94, 2.91, 8.86], [-1.47, 4.37, 8.83], [-2.94, 5.84, 8.85], [-2.94, 2.91, 10.94], [-1.47, 4.37, 10.96], [-2.94, 5.84, 10.94], [-1.47, 1.44, 10.96], [-1.47, 4.37, 13.05], [-2.94, 5.84, 13.05], [-1.47, 1.44, 13.05], [-2.94, 2.91, 13.05], [-2.94, 5.84, 15.12], [-1.47, 1.45, 15.12], [-2.94, 2.91, 15.12], [-1.47, 4.38, 15.12], [-1.47, 1.45, 17.2], [-2.94, 2.92, 17.2], [-1.47, 4.38, 17.2], [-2.94, 5.85, 17.2], [-2.93, 2.92, 19.32], [-1.47, 4.38, 19.27], [-2.93, 5.85, 19.32], [-1.47, 1.45, 19.27], [-1.47, 4.38, 21.42], [-2.93, 5.85, 21.38], [-1.47, 1.45, 21.42], [-2.93, 2.91, 21.38], [-2.93, 5.82, 23.56], [-1.46, 1.45, 23.57], [-2.97, 2.91, 23.56], [-1.46, 4.38, 23.47], [-0.0, 5.84, 6.74], [-4.41, 1.44, 6.72], [-0.0, 2.91, 6.74], [-4.41, 4.37, 6.72], [-4.41, 1.44, 8.83], [-0.0, 2.91, 8.86], [-4.41, 4.37, 8.83], [-0.0, 5.84, 8.85], [-0.0, 2.91, 10.94], [-4.41, 4.37, 10.96], [-0.0, 5.84, 10.94], [-4.41, 1.44, 10.96], [-4.4, 4.37, 13.05], [-5.87, 5.84, 13.05], [-4.4, 1.44, 13.05], [-5.87, 2.91, 13.05], [-5.87, 5.84, 15.12], [-4.4, 1.45, 15.12], [-5.87, 2.91, 15.12], [-4.4, 4.38, 15.12], [-4.4, 1.45, 17.2], [-5.87, 2.92, 17.2], [-4.4, 4.38, 17.2], [-5.87, 5.85, 17.2], [-0.0, 2.92, 19.32], [-4.4, 4.38, 19.28], [-0.0, 5.85, 19.32], [-4.4, 1.45, 19.27], [-4.4, 4.38, 21.42], [-0.0, 5.86, 21.38], [-4.4, 1.45, 21.42], [-0.01, 2.91, 21.38], [-5.84, 5.85, 23.56], [-4.4, 1.45, 23.47], [-0.0, 2.95, 23.56], [-4.4, 4.38, 23.45], [-3.25, 2.08, 36.48], [-5.01, 2.67, 34.41], [-3.24, 2.09, 32.34], [-5.0, 2.67, 30.27], [-3.22, 2.08, 28.2], [-4.99, 2.67, 26.17], [-0.9, 3.25, 36.48], [-2.66, 3.84, 34.41], [-0.89, 3.26, 32.34], [-2.65, 3.85, 30.27], [-0.9, 3.24, 28.2], [-2.65, 3.85, 26.16], [-2.07, 5.6, 36.48], [-3.83, 0.32, 34.41], [-2.07, 5.61, 32.34], [-3.82, 0.33, 30.27], [-2.06, 5.62, 28.2], [-3.84, 0.33, 26.16], [-5.59, 0.91, 36.48], [-1.48, 1.5, 34.41], [-5.59, 0.92, 32.34], [-1.48, 1.5, 30.28], [-5.6, 0.92, 28.2], [-1.47, 1.49, 25.92], [-4.42, 4.43, 36.48], [-0.31, 5.01, 34.41], [-4.41, 4.43, 32.34], [-0.3, 5.02, 30.27], [-4.41, 4.43, 28.22], [-0.3, 5.0, 26.17]], "relaxed_positions_A": [[-2.94, 5.84, 6.74], [-1.47, 1.44, 6.72], [-2.94, 2.91, 6.74], [-1.47, 4.37, 6.72], [-1.47, 1.44, 8.83], [-2.94, 2.91, 8.86], [-1.47, 4.37, 8.83], [-2.94, 5.84, 8.85], [-2.94, 2.91, 10.94], [-1.47, 4.37, 10.96], [-2.94, 5.84, 10.94], [-1.47, 1.44, 10.96], [-1.47, 4.37, 13.05], [-2.94, 5.84, 13.05], [-1.47, 1.44, 13.05], [-2.94, 2.91, 13.05], [-2.94, 5.84, 15.12], [-1.47, 1.45, 15.12], [-2.94, 2.91, 15.12], [-1.47, 4.38, 15.12], [-1.47, 1.45, 17.2], [-2.94, 2.92, 17.2], [-1.47, 4.38, 17.2], [-2.94, 5.85, 17.2], [-2.93, 2.92, 19.29], [-1.47, 4.38, 19.28], [-2.93, 5.85, 19.29], [-1.47, 1.45, 19.29], [-1.47, 4.39, 21.38], [-2.92, 5.86, 21.38], [-1.47, 1.46, 21.39], [-2.93, 2.91, 21.38], [-2.94, 5.84, 23.5], [-1.47, 1.46, 23.5], [-2.95, 2.95, 23.49], [-1.46, 4.4, 23.4], [-0.0, 5.84, 6.74], [-4.41, 1.44, 6.72], [-0.0, 2.91, 6.74], [-4.41, 4.37, 6.72], [-4.41, 1.44, 8.83], [-0.0, 2.91, 8.86], [-4.41, 4.37, 8.83], [-0.0, 5.84, 8.85], [-0.0, 2.91, 10.94], [-4.41, 4.37, 10.96], [-0.0, 5.84, 10.94], [-4.41, 1.44, 10.96], [-4.4, 4.37, 13.05], [-5.87, 5.84, 13.05], [-4.4, 1.44, 13.05], [-5.87, 2.91, 13.05], [-5.87, 5.84, 15.12], [-4.4, 1.45, 15.12], [-5.87, 2.91, 15.12], [-4.4, 4.38, 15.12], [-4.4, 1.45, 17.2], [-5.87, 2.92, 17.2], [-4.4, 4.38, 17.2], [-5.87, 5.85, 17.2], [-0.0, 2.92, 19.29], [-4.4, 4.38, 19.28], [-0.0, 5.85, 19.29], [-4.4, 1.45, 19.29], [-4.4, 4.39, 21.36], [-0.01, 5.86, 21.38], [-4.4, 1.46, 21.38], [-0.01, 2.91, 21.38], [-5.85, 5.85, 23.5], [-4.4, 1.47, 23.41], [0.02, 2.95, 23.49], [-4.4, 4.4, 23.34], [-3.25, 2.08, 36.29], [-5.01, 2.67, 34.23], [-3.24, 2.09, 32.15], [-5.01, 2.67, 30.06], [-3.23, 2.08, 27.98], [-5.0, 2.68, 25.94], [-0.9, 3.25, 36.29], [-2.66, 3.84, 34.23], [-0.89, 3.26, 32.15], [-2.65, 3.84, 30.07], [-0.9, 3.25, 27.98], [-2.66, 3.85, 25.93], [-2.07, 5.6, 36.29], [-3.83, 0.32, 34.23], [-2.07, 5.6, 32.15], [-3.82, 0.33, 30.07], [-2.06, 5.62, 27.98], [-3.83, 0.33, 25.93], [-5.6, 0.91, 36.29], [-1.49, 1.49, 34.23], [-5.59, 0.91, 32.15], [-1.48, 1.5, 30.09], [-5.6, 0.92, 27.98], [-1.48, 1.5, 25.73], [-4.42, 4.43, 36.29], [-0.31, 5.01, 34.23], [-4.42, 4.43, 32.15], [-0.31, 5.02, 30.06], [-4.41, 4.43, 28.01], [-0.3, 5.02, 25.94]], "largest_force_eV_per_A": 0.033}, "run_times": ["structure search with the learned potential PET-MAD and D3 (102 atoms): 268 s on 16 vCPUs (AMD EPYC).", "r²SCAN+rVV10 potentials and edges of a bulk crystal in our DFT code (4 atoms): 7 s on 16 vCPUs (AMD EPYC).", "HSE06 band edges of a bulk crystal in our DFT code (4 atoms): 9 s on 16 vCPUs (AMD EPYC).", "r²SCAN+rVV10 relaxation of a slab in our DFT code, 3 runs (30 to 102 atoms): 39 to 2,440 s each on 16 vCPUs (AMD EPYC, Intel Xeon).", "r²SCAN+rVV10 single point of a slab in our DFT code (102 atoms): 368 s on 60 vCPUs (Intel Xeon).", "r²SCAN+rVV10 single point of a slab in our DFT code, 2 runs (30 to 72 atoms): 35 to 152 s each on 16 vCPUs (AMD EPYC)."]}